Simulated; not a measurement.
{"property": "structure and energy of a dislocation's core", "host": "C", "host_structure": "diamond-cubic", "dislocation": "30° Shockley partial", "burgers_vector": "1/6⟨112⟩, 1.45 Å long", "line": "⟨110⟩", "glide_plane": "{111}", "form": "glide set, with its core atoms paired along the line", "series": "The 30° Shockley partial by host and by form, and the dislocations of diamond.", "cell": "A periodic cell of 288 atoms, 5.0 Å long along the line, has two straight dislocations of opposite sign, joined by a ribbon of intrinsic stacking fault. Each lies 11 Å from the nearest other, and the cell was strained to cancel its mean stress, except along the line.", "method": "Plane-wave PAW DFT, at 0 K, with no vibrations or spin–orbit coupling. Every run has a cutoff of 330 eV (the middle of its fade, and below the program's default for many elements) and Gaussian smearing of 0.01 eV. r²SCAN relaxed the structures, at its own lattice. The values in HSE06 and a dielectric-dependent r²SCAN hybrid (17.3% exact exchange, which is 1/ε∞ in r²SCAN) are single points on those. Each supercell's energy follows the DFT code's search for lower electronic states, magnetic ones included. Forces are under 0.005 eV/Å on a 1×1×2 k-mesh that is shifted by a quarter step. The final energies and bands are on Γ-centred meshes, of 1×1×6 in r²SCAN, and 1×1×4 in HSE06 and the dielectric-dependent r²SCAN hybrid.", "search": "Classical potentials, fitted to other crystals of this sort or to this one, relaxed 693 starts from elasticity, some after heating. DFT relaxed 3 of their low or well-known forms. The learned potential PET-MAD then relaxed 320 random leaps from the lowest, and DFT relaxed none of its other forms. Only neutral cells of this period were tried.", "definition": "Energies are for each Å of one dislocation, as the mean of the two. The excess is over the same atoms in the perfect crystal, and depends on this cell. The core's energy is that less the array's anisotropic elastic energy and the fault's, such that a lone dipole of width d along x has 2 E_core + 2 K ln(d/b) + γd. So it depends on the choice of b as the core's radius. The excess volume is the cell's over the crystal's for the same atoms, at the crystal's length along the line. Forms are compared by the core's energy, with r²SCAN's elastic and fault energies in every method.", "known_errors": "This kind of calculation missed its check against measurements. Only 4 of 11 HSE06 level depths were within a factor of 1.5 (median error 61%), and those of partials in CdTe, ZnSe and GaN, which charge each other in these cells, were 680–850% too deep. r²SCAN matched 9 of 11 imaged forms, no better than guessing, missing AlN's edge and GaN's mixed core. Two spacings in CdTe were 1% and 11% too wide. Energies and bond lengths are unchecked. For the lowest forms of 12 partials and Lomer dislocations, a cell with 1.8 times the atoms changed the core's energy by 0.005 eV/Å (2%) on average, and the array's HSE06 gap by 0.05 eV (5%). Split and metallic cores can change several times as much. In 19 random cases, twice as many leaps from another seed found a lower form twice, by up to 0.015 eV/Å (4%), and once missed the first search's, by 0.07 eV/Å (12%). In 58 tests of r²SCAN, PBEsol and RPBE on small cells, these settings gave forces within 0.5% of those at 600 eV with the default cores.", "excess_energy_eV_per_ang": {"r²SCAN": 1.567, "HSE06": 1.594, "dielectric-dependent r²SCAN hybrid": 1.631}, "agreement": "They span 0.064 eV/Å, or 4% of their mean size.", "in_r²SCAN": {"core_energy_eV_per_ang": 0.468, "elastic_energy_eV_per_ang": 0.986, "prefactor_K_eV_per_ang": 0.58, "fault_energy_mJ_per_m2": 295, "excess_volume_ang3_per_ang": 1.1, "crystal": {"lattice_ang": {"a": 3.56}, "stiffness_GPa": {"C11": 1115, "C12": 120, "C44": 589}}}, "forms": {"energy_over_r²SCAN's_lowest_form_eV_per_ang": {"glide set, with its core atoms paired along the line": {"r²SCAN": 0.0, "HSE06": 0.0, "dielectric-dependent r²SCAN hybrid": 0.0}, "shuffle set, without the glide set's core column": {"r²SCAN": 1.194, "HSE06": 1.323, "dielectric-dependent r²SCAN hybrid": 1.268}}, "agreement": "No method puts another form more than 0.005 eV/Å below r²SCAN's lowest.", "starts_that_gave_no_form_of_their_own": {"glide set, unreconstructed": "It became like the form: glide set, with its core atoms paired along the line."}}, "Kohn_Sham_levels": {"about": "In eV above the perfect crystal's valence edge, as the potential at the atoms farthest from the cores places it, and at the mesh's k-points. Each lowest_empty_level includes any fall that r²SCAN finds on a mesh with 3×3 points across the line, which catches valleys away from Γ. They include the shifts from the array's strain and its fault. Where has_gap is false, bands overlap or are partly filled. bands has up to four filled and four empty ones that reach into the gap (in a magnetic cell each is one spin's), each as its lowest and highest level, its filling, and at its end nearest mid-gap its shares within 2.3 bonds of each core (where an even spread gives 0.12).", "r²SCAN": {"crystal's_gap": 4.38, "highest_filled_level": 0.07, "lowest_empty_level": 4.16, "has_gap": true}, "HSE06": {"crystal's_gap": 5.29, "highest_filled_level": 0.07, "lowest_empty_level": 5.12, "has_gap": true, "bands": [[-0.84, 0.07, 1.0, 0.11, 0.11], [5.23, 5.33, 0.0, 0.19, 0.19]]}, "dielectric-dependent r²SCAN hybrid": {"crystal's_gap": 5.59, "highest_filled_level": 0.07, "lowest_empty_level": 5.4, "has_gap": true}}, "structure_in_r²SCAN": {"about": "z is along the line, and y normal to {111}. The atoms nearest to a core are given as element, x, y and z in Å from its middle, and Löwdin charge in e (less the cell's mean). Atoms count as bonded within 1.2 times the crystal's bond.", "cell_ang": [[13.46, -12.38, 0.65], [12.78, 12.38, -0.5], [0.0, 0.0, 5.03]], "one of the two cores": {"period_ang": 5.03, "in_5.03_ang_of_line": {"rings_of_3_4_5_or_7_atoms": {"5": 3}, "atoms_without_their_four_usual_neighbours": {}}, "shortest_and_longest_bonds_ang": {"C–C": [1.47, 1.71]}, "least_and_greatest_bond_angle_deg": [91, 125], "least_and_greatest_Voronoi_volume_percent_over_the_crystal's": [-6.0, 9.7], "atoms": ["C 0.08 0.89 1.32 -0.01", "C 0.14 0.89 3.03 0.00", "C -1.16 0.26 3.62 -0.02", "C -1.24 0.25 1.17 0.01", "C 1.37 0.24 0.72 -0.02", "C 1.45 0.24 3.17 0.00", "C -1.05 -1.28 3.87 0.00", "C -1.08 -1.29 1.36 0.00", "C 1.24 -1.31 0.46 -0.01", "C -0.28 -1.79 0.21 0.00", "C -0.27 -1.80 2.73 -0.01", "C 1.26 -1.32 2.96 -0.01", "C -1.92 0.76 4.89 0.01", "C -2.01 0.75 2.38 0.02", "C 2.12 0.76 4.49 0.00", "C 2.22 0.74 1.96 0.02", "C 0.12 2.36 3.39 0.00", "C 0.10 2.37 0.97 0.00", "C 1.97 -1.85 4.23 0.01", "C 1.98 -1.86 1.71 0.01", "C -0.59 2.81 4.73 0.00"]}}, "run_times": ["r²SCAN relaxations of a clean dipole's atoms and cell, in the DFT code, 2 runs (288 atoms): 195 to 203 s each on 8 vCPUs (AMD EPYC).", "r²SCAN band edges of a clean dipole, in the DFT code, 2 runs (288 atoms): 15 to 18 s each on 16 vCPUs (AMD EPYC).", "r²SCAN band edges of a clean dipole, in the DFT code (288 atoms): 11 s on one H200.", "r²SCAN single point of a clean dipole, with a search for lower electronic states, in the DFT code (288 atoms): 106 s on 8 vCPUs (AMD EPYC).", "HSE06 single point of a clean dipole, with a search for lower electronic states, in the DFT code (288 atoms): 19 s on one H200.", "dielectric-dependent r²SCAN hybrid single point of a clean dipole, with a search for lower electronic states, in the DFT code (288 atoms): 22 s on one H200.", "r²SCAN relaxations of the stacking fault alone, in the DFT code (12 atoms): 12 s on 8 vCPUs (AMD EPYC).", "a search for other forms of the cores, with the learned potential PET-MAD, 2 runs (284 to 288 atoms): 482 to 609 s each on 16 vCPUs (Intel Xeon).", "r²SCAN single point of the perfect supercell, with a search for lower electronic states, in the DFT code (288 atoms): 95 s on 8 vCPUs (AMD EPYC).", "HSE06 single point of the perfect supercell, with a search for lower electronic states, in the DFT code (288 atoms): 19 s on one H200.", "dielectric-dependent r²SCAN hybrid single point of the perfect supercell, with a search for lower electronic states, in the DFT code (288 atoms): 19 s on one H100."]}